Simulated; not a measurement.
{"formula": "Mg(IO3)Cl", "space_group": "Cmce", "property": "orbital make-up of the electronic states", "method": {"name": "r²SCAN+rVV10, with Löwdin's projections of the states", "program": "our DFT code", "known_error": "In our tests on 61 crystals, our DFT code and VASP agreed within 0.05 eV on a centre and 1 point on a share nine times in ten, but another choice of orbitals often changes a share by 10 to 60% of itself, and typically moves a centre by 0.1 eV, or by 0.3 for an early metal's d and 0.7 for a metal's p."}, "notes": ["Our DFT code projects the states on free atoms' orbitals, made orthogonal by Löwdin's method, and our own script averages over energy, so counts and shares are approximate.", "A shell's centre is the mean energy of the middle 80% of its filled states, over all its element's atoms, and its marks are the means around their 10% and 90% points. Its count includes its share of the bonds, so a formally empty shell has one too.", "What a shell has below the lowest energy that is counted, as in the 2s bands of N, O and F, is left out, so its count can be short.", "Energies are from the valence-band top, and states are counted down to −12 eV. A shell may have gaps between its marks, so its centre is a mean and needn't be a level. Weight in a distant band can pull a mark far out, and the centre too.", "The shares of the highest filled and the lowest empty state are means over any states that are degenerate with them. Those within 0.3 eV can differ, since a flatter band nearby can outweigh that state.", "The rest of the states lies in shells that aren't named, such as most elements' outer s, or in no orbital, as between the atoms. Most metals' empty p shells aren't projected on, so their neighbours' counts and shares take in part of that weight.", "These states are calculated without spin–orbit coupling, which would split I 5p.", "The remaining notes are on the crystal's structure and ground state.", "The gap in r²SCAN+rVV10 is typically 20 to 30% too narrow, by our tests."], "structure": {"cell": {"a": 6.961, "b": 15.548, "c": 6.742}, "sites": [["Mg", "8e", 0.25, 0.0982, 0.25], ["I", "8f", 0, 0.0975, 0.73], ["Cl", "8f", 0, 0.2083, 0.1805], ["O", "8f", 0, 0.0193, 0.2216], ["O", "16g", 0.1994, 0.0962, 0.553]], "relaxed_in": "r²SCAN+rVV10", "starting_structure": "a guess, made by putting other elements into another crystal's structure, and relaxing or resizing it with learned potentials"}, "values": {"filled_shells": {"I 5p": {"electrons_per_atom": 2.2, "centre_eV": -5.48, "lower_mark_eV": -6.9, "upper_mark_eV": -2.4}, "Cl 3p": {"electrons_per_atom": 5.7, "centre_eV": -1.12, "lower_mark_eV": -2.6, "upper_mark_eV": -0.2}, "O 2p": {"electrons_per_atom": 5.0, "centre_eV": -2.78, "lower_mark_eV": -6.1, "upper_mark_eV": -0.9}}, "shares_within_0.3_eV_of_the_valence_band_top_percent": {"Cl 3p": 75, "O 2p": 19, "I 5p": 2, "the rest": 4}, "shares_within_0.3_eV_of_the_conduction_band_bottom_percent": {"I 5p": 54, "O 2p": 27, "Cl 3p": 2, "the rest": 16}, "shares_of_the_highest_filled_state_percent": {"Cl 3p": 85, "O 2p": 14, "the rest": 1}, "shares_of_the_lowest_empty_state_percent": {"I 5p": 56, "O 2p": 29, "Cl 3p": 1, "the rest": 14}}, "ground_state": {"method": "r²SCAN+rVV10", "program": "our DFT code", "energy_above_hull_meV_per_atom": 0, "magnetic_order": "none"}, "run_times": {"this_property": ["Our DFT code, r²SCAN+rVV10 single point with density of states (24 atoms, 4×4×4 k-mesh, 9×9×9 k-mesh for the density of states): 65 s on 16 vCPUs (Intel Xeon)."]}}